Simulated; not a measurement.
{"property": "segregation of a dopant, solute or vacancy to a planar fault", "host": "IrAl", "host_structure": "B2", "fault": "antiphase boundary on (1 1 0), with a shift of 1/2[1 -1 1]", "guest": "Pd on a site of Al", "series": ["Guests on sites of Al at the antiphase boundary on (1 1 0), with a shift of 1/2[1 -1 1] in B2 IrAl"], "definition": "A segregation energy is that of the cell with the guest at a site, less that with it at the reference, 11.7 Å from the fault's middle. A negative one means that the fault binds the guest. As the clean fault relaxed, its two sides moved 0.7 Å sideways from the ideal structure's.", "method": "r²SCAN, with plane waves and PAW, in a fixed periodic cell of 132 sites, in which the faults lie 23 Å apart and the guest 8.5 Å from its images. The learned potential PET-MAD, which knows no charge, relaxed 15 starts, with the guest or its neighbours pushed off each site. r²SCAN relaxed every atom, from each ideal site, keeping each start's symmetry. The plane waves faded out smoothly about a cutoff of 570 eV, with Gaussian smearing of 0.2 eV, and energies are taken to zero width. It was relaxed on 3×3×1 k-points, and its energy is on 9×8×2. The DFT code's search for lower electronic states ran on each final structure, on the coarser mesh, and included magnetic ones. PBEsol and RPBE repeated the main sites as single points on r²SCAN's structures, at 360 and 360 eV. The structures were scaled by 0.999 for PBEsol and 1.013 for RPBE, which brings the pure host to that functional's own volume. There is no spin–orbit coupling, and no vibration or temperature. Neighbours are listed out to 3.16 Å, or to 1.22 times the nearest one's distance if that is more.", "known_errors": "These segregation energies haven't been checked against measurements. Wider or longer cells, or denser k-meshes, moved the energies of ten substitutional solutes in nonmagnetic elemental metals by 0.005 eV (5%) on average, and at most by 0.02. Larger cells weren't tried in compounds. A search with three times the starts and no symmetry changed one of 13 cases drawn at random, none of them an interstitial, by over 0.01 eV. That was Ni in TiN, by 0.06, which can leave its site in several directions. A metal's expansion is an estimate, corrected by the finer mesh's stress and a guessed stiffness, and can differ by 0.05 Å from its relaxed structure's.", "doubts": ["Some of these results are doubtful; see the notes after them."], "segregation_energy_on_the_site_nearest_the_fault's_middle_eV": {"r2SCAN": 0.175, "PBEsol": 0.193, "RPBE": 0.199}, "agreement": "The methods agree on the sign. They span 0.024, or 13% of their mean size.", "sites": [{"height_ang": 1.06, "segregation_energy_eV": {"r2SCAN": 0.175, "PBEsol": 0.193, "RPBE": 0.199}, "r2SCAN": {"without_the_guest": {"neighbours_ang": "1 Ir at 2.554, 2 Ir at 2.563, 2 Ir at 2.625, 2 Ir at 2.670, 2 Al at 2.826, 1 Al at 2.950, 2 Al at 2.994, 1 Al at 3.061", "bader_charge_e": 2.23}, "neighbours_ang": "1 Ir at 2.593, 2 Ir at 2.651, 1 Al at 2.665, 1 Al at 2.670, 1 Ir at 2.675, 1 Ir at 2.680, 2 Ir at 2.822, 2 Al at 2.963, 1 Al at 3.005", "move_off_the_site_ang": 0.14, "bader_charge_e": -0.37, "segregation_on_the_coarser_mesh_eV": 0.08}}, {"height_ang": 3.19, "segregation_energy_eV": {"r2SCAN": 0.416, "PBEsol": 0.361, "RPBE": 0.386}, "r2SCAN": {"without_the_guest": {"neighbours_ang": "2 Ir at 2.535, 2 Ir at 2.590, 2 Ir at 2.597, 2 Ir at 2.641, 1 Al at 2.950, 2 Al at 2.994, 1 Al at 2.999, 1 Al at 3.018, 1 Al at 3.061", "bader_charge_e": 2.32}, "neighbours_ang": "2 Ir at 2.608, 4 Ir at 2.651, 2 Ir at 2.704, 1 Al at 2.878, 1 Al at 2.968, 2 Al at 2.975, 1 Al at 3.017, 1 Al at 3.045", "move_off_the_site_ang": 0.03, "bader_charge_e": -0.15, "segregation_on_the_coarser_mesh_eV": 0.281}}, {"height_ang": 5.33, "segregation_energy_eV": {"r2SCAN": 0.445}, "r2SCAN": {"without_the_guest": {"neighbours_ang": "2 Ir at 2.547, 4 Ir at 2.593, 2 Ir at 2.616, 3 Al at 2.993, 1 Al at 2.999, 1 Al at 3.005, 1 Al at 3.018", "bader_charge_e": 2.33}, "neighbours_ang": "2 Ir at 2.644, 4 Ir at 2.656, 2 Ir at 2.664, 1 Al at 2.918, 1 Al at 2.951, 2 Al at 2.961, 1 Al at 2.993, 1 Al at 3.031", "move_off_the_site_ang": 0.04, "bader_charge_e": -0.18, "segregation_on_the_coarser_mesh_eV": 0.363}}, {"height_ang": 9.57, "segregation_energy_eV": {"r2SCAN": 0.042}, "r2SCAN": {"without_the_guest": {"neighbours_ang": "2 Ir at 2.579, 6 Ir at 2.593, 4 Al at 2.994, 2 Al at 3.000", "bader_charge_e": 2.33}, "neighbours_ang": "6 Ir at 2.664, 2 Ir at 2.669, 4 Al at 2.950, 2 Al at 2.966", "move_off_the_site_ang": 0.01, "bader_charge_e": -0.21, "segregation_on_the_coarser_mesh_eV": 0.049}}, {"height_ang": 11.69, "role": "the reference", "stands_at_eV": 0.0, "r2SCAN": {"without_the_guest": {"neighbours_ang": "4 Ir at 2.588, 4 Ir at 2.593, 4 Al at 2.993, 2 Al at 2.998", "bader_charge_e": 2.33}, "neighbours_ang": "8 Ir at 2.667, 2 Al at 2.948, 2 Al at 2.954, 2 Al at 2.959", "move_off_the_site_ang": 0.0, "bader_charge_e": -0.22}}], "relaxation_volume_at_the_reference_from_the_cell's_pressure_r2SCAN_ang3": 2.8, "clean_fault_r2SCAN": {"energy_mJ_per_m2": 576, "expansion_along_the_normal_ang": 0.19, "volume_for_each_site_ang3": 13.52}, "perfect_crystal_r2SCAN": {"space_group": "Pm-3m (221)", "unstrained_cell_to_which_the_indices_refer": {"a_ang": 2.994, "b_ang": 2.994, "c_ang": 2.994, "alpha": 90.0, "beta": 90.0, "gamma": 90.0}, "bulk_modulus_at_fixed_shape_and_sites_GPa": 250}, "structures_r2SCAN": {"about": "The atoms are those nearest the guest, in Å from it, with z along the fault's normal.", "cell_ang": [[0.0, 8.467, 0.0], [-8.981, 0.0, 0.0], [-1.497, 0.723, 23.471]], "at_a_height_of_1.06_ang": ["Pd 0.000 0.000 0.000", "Ir -0.006 1.258 -2.268", "Ir -1.545 -2.136 0.272", "Ir 1.544 -2.140 0.271", "Al 1.471 -0.918 -2.024", "Al -1.480 -0.918 -2.024", "Ir 1.510 2.197 0.220", "Ir -1.513 2.201 0.213", "Ir 1.511 -0.106 2.381", "Ir -1.514 -0.108 2.379", "Al 2.958 0.007 0.161", "Al -2.961 0.009 0.161", "Al -0.004 1.991 2.251", "Al -0.001 -2.201 2.281", "Ir -0.003 -3.075 -2.150", "Ir 2.962 1.155 -2.137", "Ir -2.969 1.157 -2.137", "Al 1.509 3.335 -2.066", "Al -1.517 3.338 -2.067", "Al -0.001 -4.222 0.151", "Al 2.983 2.023 2.278", "Al -2.986 2.022 2.276", "Ir -0.004 -0.850 -4.272", "Al 3.005 -2.219 2.301", "Al -3.009 -2.219 2.301", "Al -0.003 -0.111 4.419", "Al 1.512 1.271 -4.227", "Al -1.520 1.271 -4.228"], "at_the_reference": ["Pd 0.000 0.000 0.000", "Ir 1.537 -2.179 -0.003", "Ir 1.537 2.178 0.003", "Ir -1.537 -2.178 -0.003", "Ir -1.537 2.179 0.003", "Ir -1.536 0.005 2.180", "Ir 1.536 -0.005 -2.180", "Ir 1.535 0.005 2.182", "Ir -1.535 -0.005 -2.182", "Al 2.948 0.000 0.000", "Al -2.948 0.000 0.000", "Al -0.001 -2.086 2.091", "Al 0.001 2.086 -2.091", "Al 0.000 -2.090 -2.095", "Al 0.000 2.090 2.095", "Al 0.000 4.234 0.000", "Al 2.993 -2.119 2.123", "Al -2.993 2.119 -2.123", "Al 2.994 2.119 -2.123", "Al -2.994 -2.119 2.123", "Al 2.995 2.122 2.125", "Al -2.995 -2.122 -2.125", "Al 2.996 -2.122 -2.125", "Al -2.996 2.122 2.125", "Al -0.002 -0.004 4.253", "Al 0.002 0.004 -4.253"]}, "notes_on_the_results": {"doubts": ["The two farthest sites differ by 0.042 eV, or 9% of the largest energy near the fault, so the reference is that uncertain."]}, "run_times": ["r²SCAN relaxation of the perfect crystal, in the DFT code (2 atoms): 17 s on 8 vCPUs (AMD EPYC).", "a search of a boundary's structures on the learned potential PET-MAD (22 atoms): 32 s on 16 vCPUs (AMD EPYC).", "r²SCAN relaxation of a fault, with single points of it and of the perfect crystal, in the DFT code (22 atoms): 722 s on 16 vCPUs (AMD EPYC).", "a search of a guest's sites and forms on the learned potential PET-MAD (132 atoms): 29 s on 16 vCPUs (Intel Xeon).", "r²SCAN runs of the wide cell without a guest, in the DFT code, 2 runs (132 atoms): 540 to 1,190 s each on 16 vCPUs (Intel Xeon).", "r²SCAN relaxation and single point of a guest at one site, in the DFT code, 4 runs (132 atoms): 784 to 1,825 s each on 32 vCPUs (AMD EPYC, AMD EPYC 9755, Intel Xeon).", "r²SCAN relaxation and single point of a guest at one site, in the DFT code (132 atoms): 2,600 s on 16 vCPUs (AMD EPYC 9755).", "PBEsol search for the perfect crystal's volume, in the DFT code (2 atoms): 5 s on 8 vCPUs (AMD EPYC).", "PBEsol single points on r²SCAN's structures, in the DFT code, 3 runs (132 atoms): 355 to 996 s each on 16 vCPUs (AMD EPYC, AMD EPYC 9755, Intel Xeon 6975P-C).", "RPBE search for the perfect crystal's volume, in the DFT code (2 atoms): 6 s on 8 vCPUs (AMD EPYC).", "RPBE single points on r²SCAN's structures, in the DFT code, 3 runs (132 atoms): 426 to 1,559 s each on 16 vCPUs (AMD EPYC, Intel Xeon, Intel Xeon Platinum 8259CL)."]}